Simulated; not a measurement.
{"series": "Thermal ALD from Co(CO)3(NO) and SiH3Cl", "what_changes": "the film or its face", "about": "These values are gathered from the members' own records, and the series may have further members that aren't given here. A pair of members is compared in the methods that have both. The methods disagree on it if two put it in opposite orders, each by more than any stated margin, and it's otherwise too close to tell if one is within that margin. Signs are counted likewise. A percentage is null where the mean size is within the margin. Agreement between methods doesn't show that they're right.", "quantities": [{"quantity": "the width of the film's window of self-limited growth up to 400 °C, in K (25 for each temperature in it)", "methods_and_checks": ["Our own mean-field simulations of thermal ALD on one face of the film, every 25 °C from 50 to 650 °C, with rate constants from plane-wave DFT: rev-vdW-DF2's structures and vibrations, and each functional's single points. Doses are 10 Pa of the precursor for 2 s and 100 Pa of each co-reactant for 10 s. optB88-vdW is close kin to rev-vdW-DF2, and RPBE has no dispersion, which can give a molecule a false barrier to landing. The model has only the film's own surface and buries free carbon only where a quantity says so, so it can miss the decomposition that ends a real window. It assumes that by-products never return, so that an uphill cycle can run, that a dose of Si or B limits itself, and that just one layer of a compound film can react in a cycle, and mixes freely. It also assumes that H and a co-reactant's own species don't crowd the precursor's, though in DFT's layers they do. Many windows rest on that, so a note gives rev-vdW-DF2's value with shared crowding where it differs. Each cycle has its own list of steps, whose choice can change a carbon-bearing precursor's growth hundreds of times, and decide whether there is any. A full layer can jam, since a step's products need their whole size in it, which can give a false lack of growth. Growth can be very sensitive to those sizes: making one residue 7% smaller cut one cycle's a hundredfold, and giving fragments that differ only in H their own sizes, in place of one, moved some onsets by over 200 K, in several functionals alike. Growth counts as the film's where it's near its composition, the precursor doesn't go on depositing with its residues, and no one foreign solid stays favoured, with over one atom a nm² of its foreign elements on the face, through all the doses (in unlimited growth, the precursor's) of the last cycle, or of most of the last ones where they swing. One usually is after some dose, so a real film may be impure. Growth doesn't count as self-limited where a longer dose of the precursor, or of a co-reactant with Al or Zn, was found to raise the deposit steeply, to several layers. All four functionals put every checked deposition from a halide, a carbonyl or RuO4 too far uphill, by about half of its enthalpy's mean size, so a lack of growth, or etching, may be false even where they agree. This model missed our pass mark against published processes (70% of each outcome right, and temperatures within 50 K, better than guessing their median and 75% in order). So did an earlier version, whose cases guided its changes. It ran at its own doses, on flat faces, and is fitted to no case, but wasn't built blind to any. Growth counted, self-limited or not, at any temperature that the paper tried, unless one foreign solid stayed favoured. The figures are rev-vdW-DF2's. Its new cases are too few for a pass. Of 6 processes that grew the metal, it grew it in 3, but all of those are just old cases with one more dose. In 6 that grew an oxide or a nitride, it grew no metal, but nothing else either. For 7 precursors, its temperatures of decomposition were a mean 219 K from the published ones (42% of the absolute temperature; +162 K with its sign), or 120 K (23%; +40 K) if their carbon can become graphite, against 85 K for guessing their median. Many of the published ones are only upper bounds, and one is disputed. On the old cases, which are no test of the changes, it grew the metal in 19 of the 24 that did (RPBE in 4, and rev-vdW-DF2 in 2 if every adsorbate crowds every other), and wrongly in 3 of the 11 that didn't. It was off by 78 K (16%; +58 K) in 18 lowest reported temperatures of growth, against 47 K for guessing, and by 267 K (50%; +255 K) in 8 of decomposition, or 126 K (24%; +37 K) with graphite, against 86 K. Temperatures outside 50 to 650 °C count as those ends, and without graphite 9 of the 15 precursors didn't decompose below 650 °C. Most of the processes that grew the metal burn the ligands of Ru, Rh or Ir, and none confirms the model's growth from a chloride, or of a silicide or an aluminide. The model also missed our pass mark on published processes for Co, Cu, Ni, Pt, W and four nitrides, with no silicide or aluminide among them. They were listed beforehand, but the model was then changed after runs on closely related cycles, and a few weren't calculated. In rev-vdW-DF2 it grew the metal in 13 of 15 that did (7 if every adsorbate crowds every other, and 4 in RPBE), though two of those were only a Cu precursor's own decomposition. The count stayed at 13 until more of nitrogen's steps were added, which made it 14, but that came after these results had been seen, so the gain is no test. It grew the metal in just 2 of 12 more that had been set aside as poorer tests. It grew a conducting nitride in 2 of 10 that did, and only from 450 °C. Of 28 that gave an oxide, another nitride or nothing, it wrongly grew the conductor in 11 (4 with that crowding), and nothing in 14. With O₂ or O₃ as the only co-reactant, all 12 processes of Co, Cu, Ni and W really gave oxides, but it gave the metal in 7. It was off by a mean 122 K (23% of the absolute temperature; +89 K with its sign) in 11 lowest reported temperatures of growth, most of all on the nitrides, against 79 K for guessing their median. In 11 temperatures of decomposition, many only bounds and none on Cu or Ni, it was off by 264 K (51%; +264 K), or 135 K (26%; +84 K) with graphite, against 66 K. Those figures count as 650 °C the 2 that didn't grow below that, and the 7 that didn't decompose (1 with graphite)."], "members": [{"member": "CoSi(100)", "note": "Any metal from the precursor by itself grows at this compound face's rates, though it would soon cover the face, so such growth may be false. The precursor's carbon has no sink in the model's main runs, so any that stays shuts the face, and limits the growth by assumption. A lack of deposition by the precursor alone, or a window's upper end, is therefore no sign that it's stable. In the other limit, if its carbon can also become graphite with no barrier, which may be too easy, the precursor alone first goes on depositing at 200 °C in rev-vdW-DF2. Only bare C atoms and chains become graphite, so any other fragments can jam the face, and delay that by over 100 K. Growth counts as self-limited at 250 to 525 °C in RPBE, though it's unlimited at a lower temperature. Only thresholds tell the two apart, so it may still rise in step with the dose. Growth counts as self-limited at 525 to 600 °C in optB88-vdW, but may not be saturated, since at up to 100 K less the deposit rises steeply with a longer dose. At 200 °C in rev-vdW-DF2; 250 °C in optB88-vdW the cycles don't settle, but swing, and their mean is given. Such swings need the model's uniform layer, and may not be real. In rev-vdW-DF2 at 300 to 400 °C a dose converts or removes nearly all of the main solid in the one layer within reach, so with a deeper reach it might go on. Near or below the simulated amounts of O*, DFT's layers rebuild the face or react, so their saturation is unsure, and a real face may go on reacting.", "rev-vdW-DF2": 0.0, "r²SCAN+rVV10": 0.0, "optB88-vdW": 0.0, "RPBE": 0.0}, {"member": "CoSi₂(110)", "note": "The precursor's carbon has no sink in the model's main runs, so any that stays shuts the face, and limits the growth by assumption. A lack of deposition by the precursor alone, or a window's upper end, is therefore no sign that it's stable. In the other limit, if its carbon can also become graphite with no barrier, which may be too easy, the precursor alone still stops up to 650 °C in rev-vdW-DF2. Other residues, or fragments that don't reach bare C, can still shut the face, so that is no sign of stability either. Near or below the simulated amounts of N*, O* and SiCl*, DFT's layers rebuild the face or react, so their saturation is unsure, and a real face may go on reacting.", "rev-vdW-DF2": 0.0, "r²SCAN+rVV10": 0.0, "optB88-vdW": 0.0, "RPBE": 0.0}, {"member": "CoSi₂(111)", "note": "The precursor's carbon has no sink in the model's main runs, so any that stays shuts the face, and limits the growth by assumption. A lack of deposition by the precursor alone, or a window's upper end, is therefore no sign that it's stable. In the other limit, if its carbon can also become graphite with no barrier, which may be too easy, the precursor alone still stops up to 650 °C in rev-vdW-DF2. Other residues, or fragments that don't reach bare C, can still shut the face, so that is no sign of stability either. Near or below the simulated amounts of O*, DFT's layers rebuild the face or react, so their saturation is unsure, and a real face may go on reacting.", "rev-vdW-DF2": 0.0, "r²SCAN+rVV10": 0.0, "optB88-vdW": 0.0, "RPBE": 0.0}], "agreement": {"margin": 25.0, "all methods but RPBE": {"on_each_member's_sign": {"agree": 0, "disagree": 0, "too_close_to_tell": 3}, "on_each_pair's_order": {"agree": 0, "disagree": 0, "too_close_to_tell": 3}}, "all methods": {"on_each_member's_sign": {"agree": 0, "disagree": 0, "too_close_to_tell": 3}, "on_each_pair's_order": {"agree": 0, "disagree": 0, "too_close_to_tell": 3}}, "r²SCAN+rVV10 against rev-vdW-DF2": {"on_each_member's_sign": {"agree": 0, "disagree": 0, "too_close_to_tell": 3}, "on_each_pair's_order": {"agree": 0, "disagree": 0, "too_close_to_tell": 3}, "mean_difference": 0.0, "mean_absolute_difference_as_percent_of_the_mean_size": null, "mean_absolute_difference_in_changes_between_members_as_percent_of_their_mean_size": null}, "optB88-vdW against rev-vdW-DF2": {"on_each_member's_sign": {"agree": 0, "disagree": 0, "too_close_to_tell": 3}, "on_each_pair's_order": {"agree": 0, "disagree": 0, "too_close_to_tell": 3}, "mean_difference": 0.0, "mean_absolute_difference_as_percent_of_the_mean_size": null, "mean_absolute_difference_in_changes_between_members_as_percent_of_their_mean_size": null}, "RPBE against rev-vdW-DF2": {"on_each_member's_sign": {"agree": 0, "disagree": 0, "too_close_to_tell": 3}, "on_each_pair's_order": {"agree": 0, "disagree": 0, "too_close_to_tell": 3}, "mean_difference": 0.0, "mean_absolute_difference_as_percent_of_the_mean_size": null, "mean_absolute_difference_in_changes_between_members_as_percent_of_their_mean_size": null}}}]}